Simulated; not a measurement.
{"formula": "Ra2BiIrO6", "space_group": "Fm-3m", "property": "Bader charges", "method": {"name": "r²SCAN, with Bader's analysis of the density", "program": "our DFT code", "known_error": "In our tests on over 100 crystals, our DFT code's and VASP's mean charges of an element differed by 0.01 e in the median, and by about 0.3 e at most, in perchlorates, where our DFT code's match a calculation with all the electrons."}, "notes": ["A Bader charge is not an oxidation state: in a salt it's usually smaller, and in an alloy it also counts how the atoms share the space.", "Our own script averages the atoms' charges, and gives any maximum of the density on a bond between two like atoms of a non-metal or metalloid to those atoms.", "Electrons between the atoms, as in an electride, count as an atom's unless the density has a maximum there.", "The values leave out spin–orbit coupling.", "The remaining notes are on the crystal's structure and ground state.", "Nearly all the compounds of Ra from which the hull is built are copies of like elements' compounds, so a missing competing phase is likelier than usual.", "Without a U, r²SCAN can turn an insulating oxide or halide with moments into a metal.", "The magnetic orders were compared without spin–orbit coupling, which is strong on Ir, and can change which is lowest.", "r²SCAN can give a metal moments that are too large, or that the real one lacks, and can choose the wrong order."], "structure": {"cell": {"a": 8.576}, "sites": [["Ra", "8c", 0.25, 0.25, 0.25], ["Bi", "4a", 0, 0, 0], ["Ir", "4b", 0.5, 0.5, 0.5], ["O", "24e", 0.2689, 0, 0]], "relaxed_in": "r²SCAN", "starting_structure": "a guess, made by putting other elements into another crystal's structure, with its cell estimated from like compounds, by learned potentials and a fit to DFT's volumes"}, "values": {"mean_charges_e": {"Ra": 1.62, "Bi": 1.99, "Ir": 1.99, "O": -1.2}, "mean_basin_volumes_Å3": {"Ra": 25.7, "Bi": 15.9, "Ir": 11.3, "O": 13.2}}, "ground_state": {"method": "r²SCAN", "program": "our DFT code", "energy_above_hull_meV_per_atom": 16, "magnetic_order": "ferromagnetic"}, "notes_on_the_results": {"notes": ["The remaining notes are on the crystal's structure and ground state.", "The crystal's relaxation began in space group P-1 with 10 atoms in the primitive cell, and ended within 0.03 Å of the higher symmetry of space group Fm-3m.", "Spin–orbit coupling takes the ground state's density of states at the Fermi level from 0.35 to 0.15 per eV per atom."]}, "run_times": {"this_property": ["Our DFT code, r²SCAN single point with Bader charges (10 atoms, 8×8×8 k-mesh, spin-polarised): 81 s on 16 vCPUs (Intel Xeon)."]}}